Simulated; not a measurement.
{"formula": "NaRaSc(BO3)2", "space_group": "R-3", "property": "effective masses", "method": {"name": "r²SCAN without spin–orbit coupling or phonons, as the bare bands' conductivity masses, averaged over each edge's carriers at 300 K", "program": "The DFT code and BoltzTraP2 26.3.1", "known_error": "In our tests against HSE06 with spin–orbit coupling, r²SCAN's mean masses were 8% off for the electrons of 12 semiconductors and 13% off for the holes of nine, which were mostly too light."}, "notes": ["A carrier's mass is the harmonic mean over directions.", "The distance to the next band is the least at one k-point, among the states within 0.1 eV of the edge.", "Values are capped at 50 mₑ. A heavier mass is only rough, and the interpolation's noise can make it far too light.", "The remaining notes are on the crystal's structure and ground state.", "Nearly all the compounds of Ra from which the hull is built are copies of like elements' compounds, so a missing competing phase is likelier than usual.", "The gap in r²SCAN is typically 20 to 30% too narrow, by our tests."], "values": {"electron_mass_mₑ": 0.83, "electron_masses_by_direction_mₑ": {"in the ab plane": 0.83, "along c": 0.82}, "electron_density_of_states_mass_mₑ": 0.75, "effective_density_of_conduction_states_at_300_K_per_cm3": 1.6e+19, "conduction_bottom_at": "Γ", "distance_to_the_next_conduction_band_eV": 0.49, "hole_mass_mₑ": 1.8, "hole_masses_by_direction_mₑ": {"in the ab plane": 1.2, "along c": "over 50"}, "hole_density_of_states_mass_mₑ": 2.5, "effective_density_of_valence_states_at_300_K_per_cm3": 1e+20, "valence_top_at": "Γ", "distance_to_the_next_valence_band_eV": 0.2}, "structure": {"cell": {"a": 5.265, "c": 36.039}, "sites": [["Na", "6c", 0, 0, 0.1282], ["Ra", "6c", 0, 0, 0.3976], ["Sc", "3a", 0, 0, 0], ["Sc", "3b", 0, 0, 0.5], ["B", "6c", 0, 0, 0.2024], ["B", "6c", 0, 0, 0.2991], ["O", "18f", 0.0322, 0.5164, 0.3684], ["O", "18f", 0.0353, 0.4692, 0.8684]], "relaxed_in": "r²SCAN", "starting_structure": "a guess, made by putting other elements into another crystal's structure, with its cell estimated from like compounds, by learned potentials and a fit to DFT's volumes"}, "ground_state": {"method": "r²SCAN", "program": "dft", "energy_above_hull_meV_per_atom": 0, "magnetic_order": "none"}, "notes_on_the_results": {"notes": ["Holes, whose edge lies at Γ: 1.18 mₑ in the ab plane and 39000 along c, with a harmonic mean of 1.76. Their density-of-states mass, with all bands and valleys, is 2.52 mₑ. At the edge's own wavevector, the next band lies 0.26 eV lower. Among the states within 0.1 eV of the edge, that vertical distance falls to about 0.20 eV."]}, "run_times": {"this_property": ["r²SCAN single point with band energies, 5 runs (22 atoms, 49 k-points): from 5 s (bands at 42 k-points) to 46 s (bands at 320 k-points) on 16 vCPUs, summing to 2.1 min.", "BoltzTraP2, band interpolation and Boltzmann transport (22 atoms, 5 bands, 128 irreducible k-points): 3 s on 4 vCPUs (AMD EPYC).", "Together these used 34 vCPU-minutes."]}}